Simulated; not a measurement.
{"material": "P2₁/c ZnAs₂(100) on Fm-3m LiBr(100)", "family": "junctions of semiconductors and insulators", "design": {"substrate": "LiBr", "film": "ZnAs2", "fit": 1}, "method": "One abrupt interface between two stoichiometric slabs in vacuum, at 0 K, with the film strained to the substrate. Indices are on the axes of each space group's standard setting. Each crystal was relaxed beforehand in r²SCAN+rVV10 in VASP. The learned potential PET-MAD ranked its faces and endings, and with D3 chose the arrangement, and but for magnetic metals and some other magnets set the film's thinning and inner displacements and each slab's far face, which DFT holds as they are. r²SCAN+rVV10 in our DFT code (PAW, 480 eV, dipole correction) relaxed up to 6 Å on each side of the interface, and the same atoms of each slab alone, for up to three pairs of endings. The values are those of the pair with the highest work of separation less the cost of its two cuts, which is the potential's less what the bare slabs gain in DFT. Band edges are those of the unstrained bulk crystals in HSE06, plus any spin–orbit shift from r²SCAN in VASP, lined up by the atoms' potentials in each slab's middle, and followed to the interface along any field there.", "check_against_measurements": {"summary": "The valence offsets were compared with published measurements on 103 pairs, whatever face was measured, and the conduction offsets on 40, many of them derived from measured gaps. They were 0.91 and 0.93 eV off (root mean square). Half of the valence offsets were within 0.38 eV, but 19 missed by over 1 eV, and the worst by 3.9 eV. Sorted afterwards, those with a face that is said to be made neutral by a partly filled plane, or with a warning of a field, did no better than predicting no change, and those with a gap of over 6 eV were about 1.2 eV off. The work and the dipole are unchecked. About a fifth of the library was added after this comparison: most of its magnets, ordered alloys and semimetals, every crystal of over 24 atoms, and those with Pr, Nd or a noble gas.", "properties": {"valence offset": {"bar": "missed, with a mean error in a change of 0.92 eV, against a bar of 0.35 and 1.76 for predicting no change", "least_change_taken_as_resolved": "0.95 eV"}, "conduction offset": {"bar": "missed, with a mean error in a change of 0.70 eV, against a bar of 0.35 and 1.42 for predicting no change", "least_change_taken_as_resolved": "0.95 eV"}}}, "known_limit": "Our DFT code often warns that a k-mesh, which is shifted off Γ, lacks the crystal's symmetry. For 107 bulk crystals with that warning, the HSE06 gaps were within 0.1 eV of VASP's. Its effect on the slabs is untested.", "warnings": ["Nothing tests how far the two crystals would react in time, or whether this interface could be grown. Other faces, endings or oxygen contents can give very different values."], "substrate": {"formula": "LiBr", "space_group": "Fm-3m", "lattice_lengths_A": [5.442, 5.442, 5.442], "face": "(100)", "cells_in_the_ending": 1, "outer_planes_before_relaxing": "LiBr, LiBr at 2.7 Å", "on_the_relaxed_bare_face": "each element's outermost atom lies at a depth of 0.0 Å for Br and 0.2 Å for Li", "hse06_gap_eV": 6.13, "r2scan_rvv10_gap_without_spin_orbit_coupling_eV": 5.91, "spin_orbit_coupling_included": true, "bare_ionisation_energy_eV": 7.17, "bare_electron_affinity_eV": 1.03}, "film": {"formula": "ZnAs2", "space_group": "P2_1/c", "lattice_lengths_A": [9.262, 7.651, 7.978], "face": "(100)", "cells_in_the_ending": 1, "outer_planes_before_relaxing": "Zn₂As₂, As₄ at 1.3 Å, Zn₂As₂ at 2.8 Å", "on_the_relaxed_bare_face": "each element's outermost atom lies at a depth of 0.0 Å for As and 0.5 Å for Zn", "note": "The lattice lengths are the unstrained crystal's, and the bare levels the strained film's.", "hse06_gap_eV": 0.88, "r2scan_rvv10_gap_without_spin_orbit_coupling_eV": 0.49, "spin_orbit_coupling_included": true, "bare_ionisation_energy_eV": 4.59, "bare_electron_affinity_eV": 3.71}, "fit": "1 cell of ZnAs₂(100) on 4 of LiBr(100), with [001] along [011], in 59.2 Å² and 128 atoms; the film is strained by +0.6% and −3.5% in the plane and +1.4% along its normal", "values": {"valence_offset_eV": 2.48, "conduction_offset_eV": -2.77, "work_of_separation_J_per_m2": 0.29, "shortest_distance_across_A": 2.78, "interface_dipole_eV": -0.1, "alignment": "straddling (type I), with the lower conduction edge in ZnAs₂ and the higher valence edge in ZnAs₂"}, "standard_errors": {}, "definitions": {"valence_offset_eV": "The film's valence edge less the substrate's.", "conduction_offset_eV": "The film's conduction edge less the substrate's.", "work_of_separation_J_per_m2": "The energy to part the interface into two relaxed slabs, with the film still strained.", "shortest_distance_across_A": "The shortest distance between an atom of the substrate and one of the film.", "interface_dipole_eV": "How far joining raises the film's levels against the substrate's, from where a common vacuum level puts them."}, "search": ["the learned potential PET-MAD, with D3's dispersion, relaxed 32 placings, and has a work of separation of 0.34 J/m² for this one", "LiBr ends, before relaxing and in one cell of its face, in LiBr, LiBr at 2.7 Å", "ZnAs₂ ends, before relaxing and in one cell of its face, in Zn₂As₂, As₄ at 1.3 Å, Zn₂As₂ at 2.8 Å"], "other_endings": [], "bonding": "shortest distance across 2.78 Å (As–Li, the film's atom first); contacts within 1.17 times their covalent radii and 0.7 Å of both atoms' shortest: As–Li 3.4 per nm² at 2.78–2.79 Å", "structure": {"cell_A": [[7.696, 0.0, 0.0], [0.0, 7.696, 0.0], [0.0, 0.0, 60.48]], "symbols": "Li Br Li Br Li Br Li Br Li Br Li Br Li Br Li Br Li Br Li Br Li Br Li Br Li Br Li Br Li Br Li Br Li Br Li Br Li Br Li Br Li Br Li Br Li Br Li Br Li Br Li Br Li Br Li Br Zn Zn As As As As As As Zn Zn As As As As Zn Zn As As As As As As Zn Zn Zn Zn As As As As As As Zn Zn As As As As Zn Zn As As As As As As Zn Zn Zn Zn As As As As As As Zn Zn As As As As Zn Zn As As As As As As Zn Zn", "substrate_atoms": 56, "positions_from_the_learned_potential_A": [[0.0, 3.85, 8.15], [1.93, 1.92, 7.91], [1.94, 1.93, 10.63], [0.0, 3.84, 10.71], [0.0, 0.0, 13.39], [1.92, 1.92, 13.39], [1.92, 1.92, 16.11], [0.0, 0.0, 16.11], [0.0, 0.0, 18.84], [1.92, 1.92, 18.84], [1.93, 1.94, 21.52], [0.0, 0.0, 21.52], [0.0, 7.64, 24.0], [1.93, 1.94, 24.31], [0.0, 0.0, 8.15], [1.93, 5.77, 7.91], [1.94, 5.78, 10.63], [0.0, 7.69, 10.71], [-0.0, 3.85, 13.39], [1.92, 5.77, 13.39], [1.92, 5.77, 16.11], [-0.0, 3.85, 16.11], [-0.0, 3.85, 18.84], [1.92, 5.77, 18.84], [1.91, 5.79, 21.53], [0.0, 3.86, 21.55], [0.0, 3.93, 24.17], [1.92, 5.79, 24.35], [3.85, 3.85, 8.15], [5.77, 1.92, 7.91], [5.78, 1.93, 10.63], [3.85, 3.84, 10.71], [3.85, -0.0, 13.39], [5.77, 1.92, 13.39], [5.77, 1.92, 16.11], [3.85, -0.0, 16.11], [3.85, -0.0, 18.84], [5.77, 1.92, 18.84], [5.77, 1.93, 21.53], [3.85, 0.0, 21.56], [3.85, 7.63, 24.17], [5.78, 1.92, 24.31], [3.85, 0.0, 8.15], [5.77, 5.77, 7.91], [5.78, 5.78, 10.63], [3.85, 7.69, 10.71], [3.85, 3.85, 13.39], [5.77, 5.77, 13.39], [5.77, 5.77, 16.11], [3.85, 3.85, 16.11], [3.85, 3.85, 18.84], [5.77, 5.77, 18.84], [5.76, 5.78, 21.53], [3.85, 3.85, 21.52], [3.85, 3.93, 24.0], [5.77, 5.77, 24.35], [5.7, 6.61, 52.02], [1.85, 5.0, 52.02], [1.83, 7.35, 52.56], [5.68, 4.26, 52.57], [3.75, 0.01, 51.09], [7.6, 3.9, 51.1], [7.65, 7.66, 51.04], [3.8, 3.94, 51.05], [7.63, 1.96, 49.64], [3.77, 1.96, 49.65], [3.8, 5.85, 49.5], [7.64, 5.75, 49.49], [5.7, 1.91, 48.24], [1.85, 1.99, 48.22], [1.87, 5.78, 48.09], [5.72, 5.81, 48.06], [1.88, 0.09, 46.69], [5.77, 3.78, 46.69], [5.65, 0.09, 46.65], [1.84, 3.84, 46.65], [7.64, 0.6, 45.33], [3.8, 3.3, 45.32], [3.75, 0.82, 45.27], [7.64, 3.09, 45.27], [7.66, 6.94, 43.3], [3.77, 4.66, 43.3], [3.78, 7.15, 43.24], [7.61, 4.45, 43.24], [5.76, 7.66, 41.92], [1.88, 3.9, 41.92], [1.84, 7.66, 41.87], [5.64, 3.97, 41.88], [1.86, 1.95, 40.44], [5.7, 1.95, 40.48], [5.71, 5.83, 40.34], [1.85, 5.75, 40.36], [7.62, 1.92, 39.06], [3.79, 1.99, 39.04], [3.78, 5.79, 38.95], [7.64, 5.8, 38.92], [3.8, 0.09, 37.52], [7.69, 3.78, 37.52], [7.57, 0.09, 37.48], [3.77, 3.84, 37.47], [1.87, 0.6, 36.15], [5.73, 3.3, 36.15], [5.67, 0.82, 36.09], [1.87, 3.09, 36.1], [1.89, 6.94, 34.12], [5.7, 4.66, 34.13], [5.7, 7.15, 34.07], [1.84, 4.45, 34.07], [7.69, 7.66, 32.74], [3.8, 3.9, 32.75], [3.77, 7.66, 32.7], [7.57, 3.97, 32.7], [3.77, 1.96, 31.3], [7.62, 1.94, 31.33], [7.64, 5.83, 31.16], [3.8, 5.76, 31.17], [1.84, 1.88, 29.89], [5.7, 2.01, 29.9], [5.72, 5.8, 29.75], [1.88, 5.8, 29.76], [5.71, 0.09, 28.36], [1.86, 3.81, 28.37], [1.88, 0.02, 28.28], [5.73, 3.87, 28.3], [3.82, 0.45, 26.9], [7.67, 3.46, 26.89], [7.64, 1.11, 27.34], [3.79, 2.79, 27.35]], "relaxed_positions_A": [[0.0, 3.85, 8.15], [1.93, 1.92, 7.91], [1.94, 1.93, 10.63], [0.0, 3.84, 10.71], [0.0, 0.0, 13.39], [1.92, 1.92, 13.39], [1.92, 1.92, 16.11], [0.0, 0.0, 16.11], [0.0, 0.0, 18.84], [1.92, 1.92, 18.84], [1.92, 1.93, 21.58], [0.0, 0.0, 21.51], [0.0, 7.65, 24.03], [1.92, 1.94, 24.28], [0.0, 0.0, 8.15], [1.93, 5.77, 7.91], [1.94, 5.78, 10.63], [0.0, 7.69, 10.71], [0.0, 3.85, 13.39], [1.92, 5.77, 13.39], [1.92, 5.77, 16.11], [0.0, 3.85, 16.11], [0.0, 3.85, 18.84], [1.92, 5.77, 18.84], [1.92, 5.78, 21.59], [-0.0, 3.86, 21.54], [0.0, 3.91, 24.2], [1.93, 5.78, 24.32], [3.85, 3.85, 8.15], [5.77, 1.92, 7.91], [5.78, 1.93, 10.63], [3.85, 3.84, 10.71], [3.85, 0.0, 13.39], [5.77, 1.92, 13.39], [5.77, 1.92, 16.11], [3.85, 0.0, 16.11], [3.85, 0.0, 18.84], [5.77, 1.92, 18.84], [5.77, 1.93, 21.58], [3.85, -0.0, 21.54], [3.85, 7.65, 24.21], [5.77, 1.92, 24.28], [3.85, 0.0, 8.15], [5.77, 5.77, 7.91], [5.78, 5.78, 10.63], [3.85, 7.69, 10.71], [3.85, 3.85, 13.39], [5.77, 5.77, 13.39], [5.77, 5.77, 16.11], [3.85, 3.85, 16.11], [3.85, 3.85, 18.84], [5.77, 5.77, 18.84], [5.77, 5.78, 21.59], [3.85, 3.85, 21.51], [3.85, 3.9, 24.03], [5.77, 5.78, 24.32], [5.7, 6.61, 52.1], [1.85, 4.99, 52.1], [1.83, 7.34, 52.65], [5.68, 4.26, 52.65], [3.75, 0.01, 51.18], [7.6, 3.89, 51.18], [7.65, 7.66, 51.12], [3.8, 3.94, 51.13], [7.63, 1.95, 49.72], [3.77, 1.95, 49.73], [3.8, 5.84, 49.58], [7.64, 5.75, 49.58], [5.7, 1.91, 48.32], [1.85, 1.99, 48.31], [1.87, 5.78, 48.17], [5.72, 5.81, 48.14], [1.88, 0.09, 46.78], [5.77, 3.78, 46.78], [5.65, 0.09, 46.73], [1.84, 3.84, 46.73], [7.64, 0.6, 45.41], [3.8, 3.3, 45.4], [3.75, 0.81, 45.35], [7.64, 3.09, 45.35], [7.66, 6.93, 43.38], [3.77, 4.66, 43.38], [3.78, 7.15, 43.33], [7.61, 4.45, 43.33], [5.76, 7.66, 42.0], [1.88, 3.9, 42.0], [1.84, 7.65, 41.96], [5.64, 3.96, 41.96], [1.86, 1.95, 40.53], [5.7, 1.94, 40.56], [5.71, 5.83, 40.42], [1.85, 5.75, 40.44], [7.62, 1.91, 39.14], [3.79, 1.98, 39.12], [3.78, 5.79, 39.03], [7.64, 5.8, 39.0], [3.8, 0.09, 37.6], [7.69, 3.78, 37.6], [7.57, 0.09, 37.56], [3.77, 3.84, 37.56], [1.87, 0.6, 36.23], [5.73, 3.3, 36.23], [5.67, 0.81, 36.18], [1.87, 3.09, 36.18], [1.89, 6.93, 34.21], [5.69, 4.66, 34.21], [5.7, 7.15, 34.15], [1.84, 4.45, 34.15], [7.69, 7.66, 32.83], [3.8, 3.9, 32.83], [3.77, 7.65, 32.78], [7.57, 3.96, 32.79], [3.77, 1.95, 31.35], [7.62, 1.94, 31.38], [7.64, 5.83, 31.25], [3.79, 5.75, 31.27], [1.84, 1.89, 29.94], [5.71, 2.01, 29.94], [5.71, 5.8, 29.85], [1.88, 5.79, 29.85], [5.7, 0.08, 28.43], [1.85, 3.81, 28.43], [1.89, 0.03, 28.36], [5.74, 3.86, 28.36], [3.81, 0.44, 26.95], [7.67, 3.45, 26.95], [7.64, 1.09, 27.38], [3.79, 2.81, 27.39]], "largest_force_eV_per_A": 0.026}, "run_times": ["structure search with the learned potential PET-MAD and D3 (128 atoms): 294 s on 16 vCPUs (AMD EPYC).", "r²SCAN+rVV10 potentials and edges of a bulk crystal in our DFT code, 2 runs (2 to 24 atoms): 5 to 14 s each on 16 vCPUs (AMD EPYC).", "HSE06 band edges of a bulk crystal in our DFT code (2 atoms): 5 s on 16 vCPUs (AMD EPYC).", "HSE06 band edges of a bulk crystal in our DFT code (24 atoms): 10 s on 60 vCPUs (AMD EPYC).", "r²SCAN+rVV10 relaxation of a slab in our DFT code, 3 runs (56 to 128 atoms): 20 to 208 s each on 16 vCPUs (AMD EPYC, Intel Xeon).", "r²SCAN+rVV10 single point of a slab in our DFT code, 3 runs (56 to 128 atoms): 14 to 200 s each on 16 vCPUs (AMD EPYC, Intel Xeon)."]}